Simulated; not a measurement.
{"property": "local vibrational modes of a defect", "host": "wurtzite GaN", "formula": "GaN", "defect": "O on a site of N", "symbol": "O_N", "charge": "+1", "space_group_of_the_host": "P6_3mc", "series": ["Local modes of an atom on a site of N in wurtzite GaN", "Local modes of O_N in wurtzite GaN, by charge", "Local modes of O_N(+1) across hosts"], "method": "Every value is calculated by DFT, and not measured, in the plane-wave PAW program VASP 6.6.1, and is in the meta-GGA r²SCAN unless it's under another method's name. The cell has 72 sites, on the lattice of r²SCAN in our DFT code, with one mean-value k-point, a cutoff of 500 eV and the PAW files Ga_d_GW, N_GW_new and O_GW_new. Its charge has a uniform background, and its forces no correction for that. Each run began with a rough one in PBEsol, from neutral atoms, whose mismatch in charge can set off a BRMIX warning there. The form and spin that it starts from were the lowest at this charge in HSE06, in a search of many sites, shapes and spins in our DFT code, on an earlier build, in which this charge is stable for some Fermi levels. That leaves out states whose carrier spreads into the host's bands. Such a search misses a lower form in about 4% of cases. r²SCAN relaxed that start, and moved the light atom (O#1) by ±0.02 Å along three axes. The other force constants began as the perfect supercell's in r²SCAN, with guessed springs for new bonds. Those that a local mode needs were then calculated, by further moves along it, until at least 95% of it lay along calculated moves. That analysis is by our own code. To compare methods, the screened hybrid HSE06 and the GGAs PBEsol and RPBE were each set to relax the defect in that cell, and to move it there along the highest of those modes, up to three (only the highest of a degenerate set), allowing for a small change in their shape. All keep that one lattice. Each method's own would change its values. There is no dispersion term, spin–orbit coupling, temperature or zero-point expansion of the lattice.", "lab_check": "For modes of heavier atoms, r²SCAN passed a check against 45 measured lines in semiconductors, with none in an oxide. It found no mode for one. Its harmonic values of the rest were 2.0% off on average and 9% at worst, and its changes between defects in one host were 8% off, with the right sign in 269 of the 270 that were over 3%. HSE06 was about 2% off, and PBEsol and RPBE 3 to 4% too low. Over both H and heavier atoms, 45 isotope shifts were 4.6% off. Most of the measured lines were read in abstracts, reviews and tables, and no mode in a gap of the host's bands was among them.", "known_error": "In 95 defects in oxides, nitrides and other crystals with wide gaps, a cell of about twice this size changed local modes by 0.5% on average and 2.6% at most, but for one that relaxed otherwise. A 2×2×2 k-mesh changed those of about 120 defects by 0.2% on average and 3% at most. Harder PAW files at 950 eV changed 115 defects' modes by 0.5% on average and 7% at most. Moving every atom changed three defects' by at most 0.2%. A mode near a band's edge can count as local in one cell and not in another, and one can be missed if it's weakly localised, above all in a gap, or if it lies mostly on a displaced neighbour. Under 1,000 cm⁻¹ HSE06's values, which come from its forces, are now and then rough. ", "definitions": "A local mode here lies outside the perfect crystal's phonon bands (over 1% above their top, or in a gap and 2.5% clear of them), and has at least 30% of its kinetic energy on the light atoms and their neighbours. The defect's other atoms may have modes of their own, which are given apart, and only where they were calculated and lie over 2% above the bands. The point group is that of the atoms within about 3 Å of the defect, to 0.05 Å. Modes that it makes degenerate are given as one, at their mean, since the cell's shape and its k-points can split them, and can lower the point group too. Wavenumbers are harmonic unless they're called anharmonic, and are for each element's commonest isotope. Whether a mode shows in infrared absorption or Raman scattering isn't calculated. A light atom's force constants and own wavenumbers are with every other atom held, along its three principal axes, and aren't lines of a spectrum. Its quartiles are those of the wavenumbers among which its kinetic energy along that axis is shared once all atoms move. Inside the host's bands these are rough, since they rest mostly on the perfect crystal's force constants, and are no sharp lines. A small v is a vacancy.", "structure_in_r²SCAN": {"shape": "One O lies on a 4-fold site of N, with 4 Ga at 2.03 to 2.04 Å.", "point_group": "C3v", "atoms_Å": {"O#1": "0.000 0.000 0.000", "Ga#2": "1.657 0.957 0.664", "Ga#3": "-1.658 0.957 0.664", "Ga#4": "0.000 -1.915 0.663", "Ga#5": "0.002 0.000 -2.038"}, "largest_force_left_eV/Å": 0.005}, "electrons_in_r²SCAN": {"net_spin_μB": 0, "least_gap_within_one_spin_at_the_k_point_eV": 3.47, "energies_of_other_net_spins_above_it_unrelaxed_eV": {"2 μB": 3.43}}, "top_of_the_host's_phonon_bands_in_r²SCAN": "742 cm⁻¹, from the force constants of a perfect cell of 156 sites. Those lack the long-range field of the longest longitudinal optical waves, which may lie higher, or in a gap. Without that field a gap among the optical bands can also close, and a mode in it then isn't listed.", "local_modes": [{"r²SCAN_wavenumber_cm⁻¹": 434, "degeneracy": 2, "split_in_this_cell_into_cm⁻¹": [434, 433], "lies": "in the gap between the host's phonon bands, from 342 to 538 cm⁻¹", "shares_of_its_kinetic_energy": {"O#1": 0.86}, "isotopes_in_r²SCAN": [{"change": "¹⁸O in place of ¹⁶O at O#1", "wavenumber_cm⁻¹": 412, "shift_cm⁻¹": -21.5}], "by_method_cm⁻¹": {"r²SCAN": 434, "HSE06": 428, "PBEsol": 417, "RPBE": 430}, "methods'_range_as_%_of_their_mean": 4.0}, {"r²SCAN_wavenumber_cm⁻¹": 428, "degeneracy": 1, "lies": "in the gap between the host's phonon bands, from 342 to 538 cm⁻¹", "shares_of_its_kinetic_energy": {"O#1": 0.85, "Ga#5": 0.02}, "moves_for_a_longest_of_1": {"O#1": "-0.01 -0.02 1.00", "Ga#2": "-0.01 0.00 -0.06", "Ga#3": "0.01 -0.01 -0.06", "Ga#4": "0.00 0.01 -0.06", "Ga#5": "0.00 0.00 -0.08"}, "changes_of_bonds_with_those_moves": {"O#1–Ga#2": -0.34, "O#1–Ga#3": -0.36, "O#1–Ga#4": -0.38, "O#1–Ga#5": 1.08}, "direction_of_O#1's_move": "1° from the c axis", "isotopes_in_r²SCAN": [{"change": "¹⁸O in place of ¹⁶O at O#1", "wavenumber_cm⁻¹": 408, "shift_cm⁻¹": -20.9}], "by_method_cm⁻¹": {"r²SCAN": 428, "HSE06": 421, "PBEsol": 412, "RPBE": 425}, "methods'_range_as_%_of_their_mean": 3.9}], "light_atoms_in_r²SCAN": [{"atom": "O#1", "neighbours_Å": {"Ga#2": 2.025, "Ga#3": 2.026, "Ga#4": 2.026, "Ga#5": 2.038}, "principal_axes": [{"axis": "-0.48 -0.88 -0.05", "force_constant_eV/Å²": 11.4, "own_wavenumber_cm⁻¹": 440, "quartiles_cm⁻¹": [430, 430, 430]}, {"axis": "-0.88 0.48 0.04", "force_constant_eV/Å²": 11.4, "own_wavenumber_cm⁻¹": 440, "quartiles_cm⁻¹": [430, 430, 430]}, {"axis": "0.01 -0.06 1.00", "force_constant_eV/Å²": 11.2, "own_wavenumber_cm⁻¹": 436, "quartiles_cm⁻¹": [430, 430, 430]}]}], "bonds_by_method_Å": {"mean from O#1 to Ga#2, Ga#3, Ga#4 and Ga#5": {"r²SCAN": 2.029, "HSE06": 2.032, "PBEsol": 2.032, "RPBE": 2.033}}, "host_crystal": {"primitive_cell_Å": ["3.1839 0.0000 0.0000", "-1.5920 2.7574 0.0000", "0.0000 0.0000 5.1846"], "supercell_matrices": {"72 sites": [[-2, 1, 1], [2, -1, 1], [3, 3, 1]]}}, "run_times": ["r²SCAN relaxation, force constants and local modes, in VASP, in the small cell (72 atoms): 1,245 s on 16 vCPUs (AMD EPYC).", "HSE06 relaxation and displacements, in VASP, in the small cell (72 atoms): 1,696 s on 32 vCPUs (Intel Xeon).", "PBEsol relaxation and displacements, in VASP, in the small cell (72 atoms): 369 s on 16 vCPUs (AMD EPYC).", "RPBE relaxation and displacements, in VASP, in the small cell (72 atoms): 746 s on 16 vCPUs (AMD EPYC).", "r²SCAN single point at another spin, in VASP, in the small cell (72 atoms): 208 s on 16 vCPUs (Intel Xeon)."]}